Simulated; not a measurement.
{"subject": "a clean grain boundary", "material": "NiAl (CsCl type)", "boundary": "Σ5 (430)/(100)[001] asymmetric tilt boundary", "method": "Plane-wave PAW DFT in our DFT code, at 0 K, without vibrations or spin–orbit coupling. The cell is a periodic bicrystal of 176 atoms, with two equivalent boundaries about 13 Å apart. r²SCAN relaxed its atoms (to 0.01 eV/Å, from a shaken start in place of the program's test for saddles) and its third vector, with the other two held at r²SCAN's bulk lattice. The boundary's energy is the bicrystal's excess over the perfect crystal, on the same k-points in the plane. The work of separation is the energy to part one boundary into two faces in the same repeat, so it has no plastic work and no larger reconstruction. The faces are as the cut leaves them, and may keep part of the boundary. r²SCAN relaxed the faces on a coarser mesh, and their energy is on the bicrystal's. The values in PBEsol and RPBE are single points on r²SCAN's structures, scaled evenly to each method's own bulk volume. The bicrystal's mesh has 48 k-points, a Gaussian smearing of 0.15 eV is extrapolated to none, and the smooth cutoff's middle is 480 eV in r²SCAN, 450 eV in PBEsol and 450 eV in RPBE. The search for lower electronic states was on for these energies.", "search": "Potentials only proposed the structures. 951 trials, many with annealing, varied the grains' slide and the boundary's number of atoms, in repeats of up to 2 coincidence cells, at the crystal's own composition. Most ran on the learned potential NEP89, and the learned potential PET-MAD ranked the best. The first two searches, which were independent, ended on the same energy. r²SCAN relaxed 4 candidates, and this is the lowest that ended soundly, or the simplest within 0.003 J/m² plus 0.7% of it. The cut is the weakest that the potential found among 117 flat and wavy ones, with the two weakest compared in r²SCAN.", "lab_check": "Our energies of conducting compounds' boundaries have no lab check, as we found no usable measurement.", "our_tests": "These are of samples from all our crystals. Of 62 boundaries searched again, about three times as long and from other seeds, 4 fell by 3 to 5% in energy and no other by over 1%. In 30, grains 1.7 times as thick changed the energy by 1.3% on average (at most 6.5%), and the excess volume by 0.03 Å (10% of its mean). Relaxing 13 again, with no symmetry and the program's own tolerances and test for saddles, left 12 within 0.5%, while one grain of the other transformed. On six, VASP's r²SCAN was within 3% of our DFT code's in the work of separation, and in the energy within 4%, or 0.003 J/m² for a twin of 0.02.", "doubts": ["Its work of separation is an upper bound, as a larger repeat or a further search may find a weaker cut."], "geometry": {"disorientation_deg": 36.9, "lower_grain's_directions": {"x": "[001]", "y": "[3-40]"}, "r²SCAN_lattice_constants_A": [2.864, 2.864, 2.864], "in_series": ["the misorientation of the (310) twin, on other planes through [001], at 18.4° (the plane's inclination to (310))"]}, "boundary_energy_J_m2": {"r²SCAN": 1.351, "PBEsol": 1.267, "RPBE": 1.107}, "work_of_separation_J_m2": {"r²SCAN": 3.2, "PBEsol": 3.36, "RPBE": 2.6}, "agreement": "The methods agree on the sign of the boundary's energy, and span 18% of r²SCAN's value. The methods agree on the sign of the work of separation, and span 24% of r²SCAN's value.", "r²SCAN_form": {"about": "A bond joins unlike atoms within 3.1 Å, so any between like atoms go uncounted. An atom is disturbed if its nearest shells, of twelve or more atoms, lie, as a root mean square, over a tenth of the shortest bond from their places in either grain. A hole's radius is the distance from its middle to the nearest nucleus. Counts are for one boundary.", "excess_volume_A3_per_A2": 0.43, "repeat_in_coincidence_cells": 2, "repeat's_area_A2": 82.0, "the_boundary's_plane_is": "no mirror or glide plane", "disturbed_atoms_per_nm2": 47.6, "net_bonds_missing_per_nm2": 19.5, "bonds_cut_in_separation_per_nm2": 31.7, "shortest_distances_A": {"bicrystal": {"Al–Al": 2.54, "Al–Ni": 2.34, "Ni–Ni": 2.39}, "bulk": {"Al–Al": 2.86, "Al–Ni": 2.48, "Ni–Ni": 2.86}}, "roomiest_hole's_radius_A": {"bicrystal": 2.1, "bulk": 1.6}}, "r²SCAN_sites": {"about": "The 12 most disturbed of the boundary's unlike sites, and then the bulk's.", "columns": ["element", "height_over_the_boundary_A", "in_each_repeat", "bonds", "shortest_bond_A", "mean_bond_A", "voronoi_volume_A3"], "rows": [["Ni", -0.47, 1, 6, 2.34, 2.67, 12.6], ["Ni", 0.09, 2, 7, 2.46, 2.51, 12.7], ["Al", 1.5, 1, 6, 2.5, 2.54, 14.2], ["Al", -0.52, 1, 8, 2.39, 2.59, 12.8], ["Al", 1.42, 1, 7, 2.54, 2.57, 14.2], ["Al", -0.93, 1, 6, 2.46, 2.52, 13.6], ["Al", -0.93, 1, 6, 2.47, 2.51, 13.5], ["Ni", 0.35, 2, 6, 2.36, 2.4, 11.7], ["Ni", -0.64, 2, 7, 2.45, 2.49, 12.6], ["Al", 1.66, 1, 7, 2.34, 2.45, 12.4], ["Al", 1.8, 1, 6, 2.38, 2.43, 12.3], ["Al", -1.32, 1, 8, 2.42, 2.55, 12.9], ["Ni", "bulk", null, 8, 2.48, 2.48, 11.7], ["Al", "bulk", null, 8, 2.48, 2.48, 11.7]]}, "r²SCAN_other_forms": [{"repeat_in_coincidence_cells": 1, "boundary_energy_J_m2": 1.368, "excess_volume_A3_per_A2": 0.42}, {"repeat_in_coincidence_cells": 1, "boundary_energy_J_m2": 1.388, "excess_volume_A3_per_A2": 0.39}], "r²SCAN_structure": {"about": "The relaxed bicrystal, in Cartesian Å. One boundary lies at z = 13.03, and the other at about -1.", "cell": [[5.728, 0.0, 0.0], [2.864, 14.319, 0.0], [2.864, 3.778, 26.055]], "atoms": ["Al 4.30 9.89 0.06", "Al 7.16 9.88 0.06", "Ni 2.84 12.05 0.46", "Ni 5.75 12.05 0.46", "Al 7.16 14.09 0.60", "Al 4.30 13.99 0.69", "Ni 5.76 1.69 1.17", "Ni 2.83 1.69 1.17", "Al 4.30 3.67 1.30", "Al 1.43 3.72 1.38", "Ni 5.72 5.70 1.65", "Ni 2.88 5.70 1.65", "Al 4.30 7.74 1.80", "Al 7.16 7.73 1.81", "Ni 5.73 9.74 2.09", "Ni 2.86 9.74 2.09", "Al 4.30 11.73 2.39", "Al 7.16 11.73 2.39", "Ni 5.75 13.73 2.67", "Ni 8.57 13.73 2.67", "Al 4.30 1.42 3.09", "Al 1.43 1.41 3.09", "Ni 2.88 3.44 3.37", "Ni 5.72 3.44 3.37", "Al 4.30 5.44 3.64", "Al 1.43 5.44 3.64", "Ni 2.87 7.45 3.84", "Ni 5.73 7.45 3.84", "Al 7.16 9.45 4.11", "Al 4.30 9.45 4.11", "Ni 2.86 11.45 4.38", "Ni 5.73 11.45 4.38", "Al 4.30 13.46 4.70", "Al 7.16 13.46 4.71", "Ni 5.73 1.15 5.06", "Ni 2.86 1.15 5.06", "Al 1.43 3.15 5.37", "Al 4.30 3.15 5.37", "Ni 5.73 5.15 5.64", "Ni 2.86 5.15 5.64", "Al 7.16 7.16 5.88", "Al 4.30 7.16 5.88", "Ni 2.86 9.17 6.12", "Ni 5.73 9.17 6.12", "Al 4.30 11.17 6.39", "Al 7.16 11.17 6.39", "Ni 8.59 13.17 6.70", "Ni 5.73 13.17 6.70", "Al 4.30 15.18 7.05", "Al 7.16 15.18 7.06", "Ni 5.73 2.87 7.38", "Ni 2.86 2.87 7.38", "Al 7.16 4.87 7.65", "Al 4.30 4.87 7.65", "Ni 5.73 6.87 7.92", "Ni 2.87 6.87 7.92", "Al 7.16 8.88 8.12", "Al 4.30 8.88 8.12", "Ni 5.72 10.87 8.39", "Ni 2.88 10.87 8.39", "Al 7.16 12.90 8.67", "Al 4.30 12.90 8.67", "Ni 5.71 14.91 9.09", "Ni 8.61 14.91 9.09", "Al 1.43 2.58 9.37", "Al 4.30 2.58 9.37", "Ni 2.86 4.58 9.67", "Ni 5.73 4.58 9.67", "Al 7.16 6.59 9.95", "Al 4.30 6.58 9.96", "Ni 2.88 8.62 10.12", "Ni 5.72 8.62 10.12", "Al 7.16 10.60 10.38", "Al 4.30 10.65 10.46", "Ni 8.56 12.63 10.59", "Ni 5.76 12.63 10.59", "Al 7.16 14.64 11.07", "Al 4.30 14.55 11.16", "Ni 5.75 2.27 11.30", "Ni 2.84 2.27 11.30", "Al 4.30 4.43 11.70", "Al 7.16 4.44 11.70", "Al 7.16 8.28 12.10", "Al 4.30 8.29 12.10", "Ni 8.55 10.29 12.39", "Ni 5.77 10.29 12.39", "Al 7.16 12.34 12.51", "Ni 4.30 12.32 12.56", "Ni 5.73 6.30 12.95", "Ni 2.86 6.30 12.95", "Ni 8.53 14.48 13.12", "Ni 5.79 14.48 13.12", "Ni 2.86 3.43 13.38", "Ni 5.73 3.43 13.38", "Al 10.02 16.09 14.41", "Al 7.16 16.11 14.44", "Al 4.30 10.51 14.45", "Al 7.16 10.44 14.52", "Al 4.30 4.88 14.58", "Al 7.16 4.88 14.59", "Al 4.30 7.60 14.66", "Al 7.16 7.59 14.67", "Al 4.30 13.30 14.69", "Al 7.16 13.36 14.83", "Ni 2.86 3.29 15.97", "Ni 5.73 3.29 15.97", "Ni 5.70 14.80 16.04", "Ni 8.62 14.80 16.04", "Ni 8.60 9.08 16.05", "Ni 5.72 9.08 16.05", "Ni 5.73 6.20 16.11", "Ni 2.86 6.20 16.11", "Ni 8.59 11.86 16.12", "Ni 5.73 11.86 16.12", "Al 4.30 4.72 17.44", "Al 7.16 16.20 17.44", "Al 7.16 4.72 17.45", "Al 10.02 16.21 17.46", "Al 7.16 7.63 17.48", "Al 4.30 7.63 17.48", "Al 4.30 10.48 17.50", "Al 7.16 10.48 17.50", "Al 4.30 13.36 17.50", "Al 7.16 13.37 17.52", "Ni 2.87 3.30 18.87", "Ni 5.73 3.30 18.87", "Ni 2.86 6.16 18.88", "Ni 5.73 6.16 18.88", "Ni 8.59 9.05 18.91", "Ni 5.73 9.05 18.91", "Ni 8.59 11.93 18.93", "Ni 5.73 11.93 18.93", "Ni 8.59 14.80 18.95", "Ni 5.73 14.80 18.95", "Al 4.30 4.73 20.29", "Al 7.16 4.74 20.31", "Al 4.30 7.62 20.31", "Al 7.16 7.61 20.32", "Al 7.16 10.47 20.33", "Al 4.30 10.46 20.33", "Al 10.02 16.21 20.36", "Al 10.02 13.38 20.37", "Al 7.16 16.21 20.37", "Al 7.16 13.38 20.37", "Ni 8.59 6.23 21.69", "Ni 5.73 6.23 21.69", "Ni 5.73 11.89 21.71", "Ni 8.59 11.89 21.71", "Ni 8.58 9.02 21.77", "Ni 5.74 9.02 21.77", "Ni 5.76 3.29 21.78", "Ni 2.84 3.29 21.78", "Ni 8.59 14.81 21.84", "Ni 5.73 14.81 21.84", "Al 4.30 4.74 22.99", "Al 7.16 4.80 23.13", "Al 4.30 10.51 23.15", "Al 7.16 10.50 23.15", "Al 10.02 13.22 23.23", "Al 7.16 13.22 23.23", "Al 4.30 7.65 23.29", "Al 7.16 7.59 23.37", "Al 7.16 16.30 23.37", "Al 10.02 16.32 23.40", "Ni 8.60 14.66 24.43", "Ni 5.72 14.66 24.43", "Ni 2.92 3.62 24.69", "Ni 5.67 3.62 24.69", "Ni 5.73 11.79 24.86", "Ni 8.59 11.79 24.86", "Ni 7.16 5.78 25.26", "Al 4.30 5.76 25.31", "Ni 8.63 7.80 25.43", "Ni 5.69 7.80 25.43", "Al 7.16 9.81 25.71", "Al 4.30 9.82 25.72"]}, "run_times": ["search for the boundary's low forms, on the learned potential NEP89 (in LAMMPS) and the learned potential PET-MAD, 2 runs: 917 to 953 s each on 16 vCPUs (AMD EPYC).", "r²SCAN relaxation of the bulk, in our DFT code (2 atoms): 13 s on 16 vCPUs (AMD EPYC).", "r²SCAN relaxation of one form of the boundary, with single points of it and of the perfect crystal, in our DFT code, 3 runs (90 to 106 atoms): 280 to 349 s each on 16 vCPUs (AMD EPYC).", "r²SCAN relaxation of one form of the boundary, with single points of it and of the perfect crystal, in our DFT code (176 atoms): 404 s on 32 vCPUs (Intel Xeon).", "r²SCAN single points of the bicrystal and the perfect crystal, in our DFT code (176 atoms): 3,382 s on 32 vCPUs (AMD EPYC).", "search for the weakest cut, on the learned potential PET-MAD (176 atoms): 208 s on 16 vCPUs (AMD EPYC).", "r²SCAN relaxation and single point of the cleaved cell, in our DFT code, 2 runs (176 atoms): 3,687 to 3,842 s each on 32 vCPUs (AMD EPYC, Intel Xeon).", "PBEsol relaxation of the bulk, in our DFT code (2 atoms): 12 s on 16 vCPUs (AMD EPYC).", "PBEsol single points of the bicrystal and the perfect crystal, in our DFT code (176 atoms): 1,710 s on 32 vCPUs (AMD EPYC).", "PBEsol single point of the cleaved cell, in our DFT code (176 atoms): 942 s on 32 vCPUs (AMD EPYC).", "RPBE relaxation of the bulk, in our DFT code (2 atoms): 17 s on 16 vCPUs (AMD EPYC).", "RPBE single points of the bicrystal and the perfect crystal, in our DFT code (176 atoms): 1,359 s on 32 vCPUs (AMD EPYC).", "RPBE single point of the cleaved cell, in our DFT code (176 atoms): 907 s on 32 vCPUs (Intel Xeon).", "r²SCAN single points of the bicrystal and the perfect crystal, in our DFT code, 2 runs (90 to 94 atoms): 1,329 to 1,584 s each on 16 vCPUs (AMD EPYC, Intel Xeon)."]}